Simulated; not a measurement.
{"formula": "LaPd7P2", "space_group": "I4/mmm", "property": "Bader charges", "method": {"name": "r²SCAN, with Bader's analysis of the density", "program": "our DFT code", "known_error": "In our tests on over 100 crystals, our DFT code's and VASP's mean charges of an element differed by 0.01 e in the median, and by about 0.3 e at most, in perchlorates, where our DFT code's match a calculation with all the electrons."}, "notes": ["Sites are numbered by element in the order of the structure's list, and are given only where an element's atoms differ by 0.05 e or more.", "A Bader charge is not an oxidation state: in a salt it's usually smaller, and in an alloy it also counts how the atoms share the space.", "Our own script averages the atoms' charges, and gives any maximum of the density on a bond between two like atoms of a non-metal or metalloid to those atoms.", "Electrons between the atoms, as in an electride, count as an atom's unless the density has a maximum there."], "structure": {"cell": {"a": 4.073, "c": 20.073}, "sites": [["La", "2a", 0, 0, 0], ["Pd", "2b", 0, 0, 0.5], ["Pd", "4d", 0, 0.5, 0.25], ["Pd", "8g", 0, 0.5, 0.1119], ["P", "4e", 0, 0, 0.3226]], "relaxed_in": "r²SCAN", "starting_structure": "a guess, made by putting other elements into a known structure and scaling its cell"}, "values": {"mean_charges_e": {"La": 1.48, "Pd": -0.2, "P": -0.03}, "charges_of_unlike_sites_e": {"Pd1": -0.54, "Pd2": 0.05, "Pd3": -0.25}, "mean_basin_volumes_Å3": {"La": 18.0, "Pd": 17.4, "P": 13.5}}, "ground_state": {"method": "r²SCAN", "program": "our DFT code", "energy_above_hull_meV_per_atom": 123, "magnetic_order": "none"}, "run_times": {"this_property": ["Our DFT code, r²SCAN single point with Bader charges (10 atoms, 576 k-points): 32 s on 4 vCPUs (AMD EPYC)."]}}